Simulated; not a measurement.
{"title": "Ga dissolved in ordered Ti₂CN", "series": ["Ga in conducting nitrides, between the sites", "Ga in conducting nitrides, on a metal's site", "Ga in conducting nitrides, on a non-metal's site", "Guests in ordered Ti₂CN, between the sites", "Guests in ordered Ti₂CN, on the C site", "Guests in ordered Ti₂CN, on the N site", "Guests in ordered Ti₂CN, on the Ti site"], "method": "Plane-wave PAW DFT in our DFT code, in a neutral periodic cell of the ideal crystal, of fixed size, at 0 K, with no zero-point energy or spin–orbit coupling. The learned potential PET-OMat-S 1.0 proposed starting structures, and gives none of the values. r²SCAN relaxed them with quicker settings: a 2×2×2 k-mesh, a smearing of 0.2 eV, coarser grids, larger cores for a host's late metals, and plane waves that fade out around 390 eV. r²SCAN's energies are single points at those structures, on a 6×6×6 mesh (interpolated from a coarser one) with that cutoff at 510 eV and a search for lower electronic and magnetic states, and are extrapolated from a smearing of 0.1 eV to none. PBEsol, RPBE and optB86b-vdW gave single points on the coarse mesh, with spin only where r²SCAN has moments and with those structures stretched to each one's own lattice, and take r²SCAN's correction for the mesh.", "definitions": "A solution energy is that of putting one guest atom in the crystal, and is positive where that costs energy. The guest comes from orthorhombic (α) Ga. A removed host atom joins its own pure element (hexagonal close-packed Ti; diamond; N₂ gas), so energies for different sites aren't for one equilibrium. A relaxation volume is by how much the defect would swell the crystal at a fixed shape (which the bulk modulus also assumes), from the cell's pressure. The strain energy is roughly what that swelling would take off the solution energy, and hasn't been taken off.", "known_errors": "These solution energies haven't been checked against measurements. In tests, a final mesh 1.6 times as dense moved 9 solution energies by 0.03 eV on average (0.9% of their size, and 0.06 eV at most). Cells of twice the size moved 15 solution energies by 0.05 eV on average (1.4% of their size, and 0.19 eV at most). VASP in our DFT code's place moved 9 solution energies by 0.01 eV on average (0.3% of their size, and 0.03 eV at most).", "host": {"name": "ordered Ti₂CN", "structure": "rock salt with C and N in the γ-LiFeO₂ order, as a model of the random alloy", "space_group": "I4_1/amd (141)", "r²SCAN lattice constants, Å": [4.272, 4.272, 8.582], "r²SCAN bulk modulus, GPa": 280, "supercell": "128 sites, at least 12.08 Å from their images", "formation energy, eV per atom": {"r²SCAN": -1.54, "PBEsol": -1.47, "RPBE": -1.24, "optB86b-vdW": -1.49}, "r²SCAN mean Bader charges, e": {"Ti": 1.83, "C": -1.9, "N": -1.76}}, "sites": {"on the Ti site": {"solution energy, eV": {"against pure Ti": {"r²SCAN": 4.65, "PBEsol": 4.67, "RPBE": 4.5, "optB86b-vdW": 4.7}}, "agreement": "r²SCAN, PBEsol, RPBE and optB86b-vdW put it from 4.50 to 4.70 eV, a spread of 4% of r²SCAN's value.", "in r²SCAN": {"guest's nearest atoms' distances, Å": {"C": [2.12, 2.12, 2.12], "N": [2.17, 2.17, 2.22]}, "guest's Bader charge, e": 1.59, "guest's Bader volume, Å³": 7.9, "guest's moment, μB": 0.0, "relaxation volume, Å³": 0.7, "those distances in the perfect crystal, Å": {"C": [2.12, 2.14, 2.14], "N": [2.14, 2.14, 2.17]}, "guest's distance from the site, Å": 0.04, "largest move of a host atom, Å": 0.04, "strain energy of the fixed cell, eV": 0.0, "atoms around the guest (x y z from it, Å)": "C 0.00 0.00 2.12; C 0.00 2.12 -0.07; C 0.00 -2.12 -0.07; N 2.17 0.00 -0.07; N -2.17 0.00 -0.07; N 0.00 0.00 -2.22; Ti 0.00 2.13 2.05; Ti 0.00 -2.13 2.05; Ti 2.14 0.00 2.11; Ti -2.14 0.00 2.11; Ti 2.15 -2.13 -0.09; Ti 2.15 2.13 -0.09; Ti -2.15 2.13 -0.09; Ti -2.15 -2.13 -0.09; Ti 0.00 2.14 -2.19; Ti 0.00 -2.14 -2.19; Ti 2.14 0.00 -2.23; Ti -2.14 0.00 -2.23"}}, "on the C site": {"solution energy, eV": {"against pure C": {"r²SCAN": 5.27, "PBEsol": 4.72, "RPBE": 4.89, "optB86b-vdW": 4.83}}, "agreement": "r²SCAN, PBEsol, RPBE and optB86b-vdW put it from 4.72 to 5.27 eV, a spread of 10% of r²SCAN's value.", "in r²SCAN": {"guest's nearest atoms' distances, Å": {"Ti": [2.32, 2.32, 2.32, 2.32, 2.34, 2.34]}, "guest's Bader charge, e": -0.92, "guest's Bader volume, Å³": 15.6, "guest's moment, μB": 0.0, "relaxation volume, Å³": 11.6, "those distances in the perfect crystal, Å": {"Ti": [2.12, 2.12, 2.14, 2.14, 2.14, 2.14]}, "guest's distance from the site, Å": 0.0, "largest move of a host atom, Å": 0.22, "strain energy of the fixed cell, eV": 0.09, "atoms around the guest (x y z from it, Å)": "Ti -2.32 0.00 -0.01; Ti 2.32 0.00 -0.01; Ti 0.00 -2.32 0.01; Ti 0.00 2.32 0.01; Ti 0.00 0.00 2.34; Ti 0.00 0.00 -2.34; C 0.00 -2.15 2.15; C 0.00 2.15 2.15; C -2.15 0.00 -2.15; C 2.15 0.00 -2.15; N -2.15 -2.15 0.00; N -2.15 2.15 0.00; N 2.15 -2.15 0.00; N 2.15 2.15 0.00; N 0.00 -2.15 -2.16; N 0.00 2.15 -2.16; N 2.15 0.00 2.17; N -2.15 0.00 2.17"}}, "on the N site": {"solution energy, eV": {"against pure N": {"r²SCAN": 6.89, "PBEsol": 6.55, "RPBE": 5.95, "optB86b-vdW": 6.59}}, "agreement": "r²SCAN, PBEsol, RPBE and optB86b-vdW put it from 5.95 to 6.89 eV, a spread of 14% of r²SCAN's value.", "in r²SCAN": {"guest's nearest atoms' distances, Å": {"Ti": [2.33, 2.33, 2.34, 2.34, 2.34, 2.34]}, "guest's Bader charge, e": -0.84, "guest's Bader volume, Å³": 15.5, "guest's moment, μB": 0.0, "relaxation volume, Å³": 13.2, "those distances in the perfect crystal, Å": {"Ti": [2.14, 2.14, 2.14, 2.14, 2.17, 2.17]}, "guest's distance from the site, Å": 0.0, "largest move of a host atom, Å": 0.21, "strain energy of the fixed cell, eV": 0.12, "atoms around the guest (x y z from it, Å)": "Ti 0.00 0.00 -2.33; Ti 0.00 0.00 2.33; Ti 0.00 2.34 -0.01; Ti 0.00 -2.34 -0.01; Ti -2.34 0.00 0.01; Ti 2.34 0.00 0.01; C 2.15 2.15 0.00; C -2.15 2.15 0.00; C -2.15 -2.15 0.00; C 2.15 -2.15 0.00; C 0.00 2.15 -2.16; C 0.00 -2.15 -2.16; C 2.16 0.00 2.16; C -2.16 0.00 2.16; N 0.00 2.16 2.17; N 0.00 -2.16 2.17; N -2.16 0.00 -2.17; N 2.16 0.00 -2.17"}}, "added, as an interstitial": {"solution energy, eV": {"r²SCAN": 8.99, "PBEsol": 8.5, "RPBE": 8.39, "optB86b-vdW": 8.57}, "agreement": "r²SCAN, PBEsol, RPBE and optB86b-vdW put it from 8.39 to 8.99 eV, a spread of 7% of r²SCAN's value.", "in r²SCAN": {"form": "The guest is on a site of N, 0.06 Å from its centre. An atom of N (3.3 Å from the guest) stands on a site of C. An atom of C (1.9 Å from the guest) lies off the sites, 1.42 Å from an atom of C.", "guest's nearest atoms' distances, Å": {"C": [1.87], "Ti": [2.33, 2.34, 2.35, 2.37, 2.42]}, "guest's Bader charge, e": -0.41, "guest's Bader volume, Å³": 13.8, "guest's moment, μB": 0.0, "relaxation volume, Å³": 21.0, "atoms around the guest (x y z from it, Å)": "C 1.25 0.70 -1.19; Ti -0.02 -2.33 0.04; Ti 0.00 0.07 2.33; Ti -2.35 0.06 -0.01; Ti 0.09 2.36 -0.07; Ti -0.15 -0.06 -2.41; Ti 2.44 -0.04 0.21; C 2.10 0.07 -2.13; C -2.15 -2.10 0.00; C 2.16 -2.09 0.02; C 0.00 -2.10 2.16; N -0.02 -2.10 -2.18; N -2.14 0.06 2.16; C -2.12 2.21 -0.01; C 0.02 2.21 2.14; C -2.19 0.05 -2.17; N 2.18 0.06 2.21; N -0.10 2.33 -2.27; N 2.27 2.35 0.13", "strain energy of the fixed cell, eV": 0.31}}}, "run_times": ["r²SCAN relaxation of the perfect supercell, in our DFT code (128 atoms): 63 s on 16 vCPUs (AMD EPYC).", "r²SCAN single points at the full cutoff, on the fine mesh with a search for lower electronic states, and on the coarse mesh, in our DFT code (128 atoms): 909 s on 16 vCPUs (AMD EPYC).", "single points in PBEsol, RPBE, optB86b-vdW, in our DFT code (128 atoms): 143 s on 8 vCPUs (AMD EPYC).", "relaxations of a reference crystal or molecule in each functional, in our DFT code, 10 runs (2 to 8 atoms): 5 to 119 s each on 8 vCPUs (AMD EPYC).", "a search for single sites' forms with the learned potential PET-OMat-S 1.0, which only proposes structures, 3 runs (128 atoms): 63 to 68 s each on 4 vCPUs (AMD EPYC).", "r²SCAN relaxations of one site, in our DFT code, 3 runs (128 atoms): 74 to 98 s each on 8 vCPUs (AMD EPYC 9755).", "r²SCAN single points at the full cutoff, on the fine mesh with a search for lower electronic states, and on the coarse mesh, in our DFT code, 7 runs (128 to 129 atoms): 38 to 45 s each on one H100.", "single points in PBEsol, RPBE, optB86b-vdW, in our DFT code, 4 runs (128 to 129 atoms): 11 to 29 s each on one H100.", "a search for forms and paths with the learned potential PET-OMat-S 1.0, which only proposes structures, 2 runs (129 atoms): 1,116 to 1,456 s each on 8 vCPUs (AMD EPYC).", "a stretch of the search for the lowest path, which is many r²SCAN relaxations and elastic bands, in our DFT code (129 atoms): 118 s on one H100."]}